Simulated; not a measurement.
{"material": "Pm-3m ScF₃(100) on Fd-3m Co₃O₄(100)", "family": "junctions of semiconductors and insulators", "design": {"substrate": "Co3O4", "film": "ScF3", "fit": 1}, "method": "One abrupt interface between two stoichiometric slabs in vacuum, at 0 K, with the film strained to the substrate. Indices are on the axes of each space group's standard setting. Each crystal was relaxed beforehand in r²SCAN+rVV10 in VASP. The learned potential PET-MAD ranked its faces and endings, and with D3 chose the arrangement, and but for magnetic metals and some other magnets set the film's thinning and inner displacements and each slab's far face, which DFT holds as they are. r²SCAN+rVV10 in our DFT code (PAW, 480 eV, dipole correction) relaxed up to 6 Å on each side of the interface, and the same atoms of each slab alone, for up to three pairs of endings. The values are those of the pair with the highest work of separation less the cost of its two cuts, which is the potential's less what the bare slabs gain in DFT. Band edges are those of the unstrained bulk crystals in HSE06, plus any spin–orbit shift from r²SCAN in VASP, lined up by the atoms' potentials in each slab's middle, and followed to the interface along any field there.", "check_against_measurements": {"summary": "The valence offsets were compared with published measurements on 103 pairs, whatever face was measured, and the conduction offsets on 40, many of them derived from measured gaps. They were 0.91 and 0.93 eV off (root mean square). Half of the valence offsets were within 0.38 eV, but 19 missed by over 1 eV, and the worst by 3.9 eV. Sorted afterwards, those with a face that is said to be made neutral by a partly filled plane, or with a warning of a field, did no better than predicting no change, and those with a gap of over 6 eV were about 1.2 eV off. The work and the dipole are unchecked. About a fifth of the library was added after this comparison: most of its magnets, ordered alloys and semimetals, every crystal of over 24 atoms, and those with Pr, Nd or a noble gas.", "properties": {"valence offset": {"bar": "missed, with a mean error in a change of 0.92 eV, against a bar of 0.35 and 1.76 for predicting no change", "least_change_taken_as_resolved": "0.95 eV"}, "conduction offset": {"bar": "missed, with a mean error in a change of 0.70 eV, against a bar of 0.35 and 1.42 for predicting no change", "least_change_taken_as_resolved": "0.95 eV"}}}, "known_limit": "Our DFT code often warns that a k-mesh, which is shifted off Γ, lacks the crystal's symmetry. For 107 bulk crystals with that warning, the HSE06 gaps were within 0.1 eV of VASP's. Its effect on the slabs is untested.", "warnings": ["HSE06 can miss a magnet's gap by over 1 eV. It makes those of iron(III)'s and chromium(III)'s oxides too wide, and those of manganese(II)'s compounds too narrow.", "Nothing tests how far the two crystals would react in time, or whether this interface could be grown. Other faces, endings or oxygen contents can give very different values."], "caution": "Some of these results are doubtful; see the notes after them.", "substrate": {"formula": "Co3O4", "space_group": "Fd-3m", "lattice_lengths_A": [8.024, 8.024, 8.024], "face": "(100)", "cells_in_the_ending": 1, "outer_planes_before_relaxing": "CoO₂, Co at 1.1 Å, Co₂O₄ at 2.1 Å (the cut goes through a plane of Co₂O₄, and leaves it partly filled, with CoO₂)", "on_the_relaxed_bare_face": "each element's outermost atom lies at a depth of 0.0 Å for O and 0.3 Å for Co", "space_group_note": "The group is that without the spins. The cell was relaxed in a magnetic order of lower symmetry.", "hse06_gap_eV": 3.2, "r2scan_rvv10_gap_without_spin_orbit_coupling_eV": 1.04, "spin_orbit_coupling_included": false, "bare_ionisation_energy_eV": 7.34, "bare_electron_affinity_eV": 4.14}, "film": {"formula": "ScF3", "space_group": "Pm-3m", "lattice_lengths_A": [4.032, 4.032, 4.032], "face": "(100)", "cells_in_the_ending": 2, "outer_planes_before_relaxing": "F, Sc₂F₄ at 2.0 Å", "on_the_relaxed_bare_face": "each element's outermost atom lies at a depth of 0.0 Å for F and 1.8 Å for Sc", "note": "The lattice lengths are the unstrained crystal's, and the bare levels the strained film's.", "hse06_gap_eV": 8.79, "r2scan_rvv10_gap_without_spin_orbit_coupling_eV": 6.98, "spin_orbit_coupling_included": false, "bare_ionisation_energy_eV": 11.99, "bare_electron_affinity_eV": 3.2}, "fit": "2 cells of ScF₃(100) on 1 of Co₃O₄(100), with [01-1] along [011], in 32.2 Å² and 117 atoms; the film is strained by −0.5% and −0.5% in the plane and +0.3% along its normal", "values": {"valence_offset_eV": -2.62, "conduction_offset_eV": 2.97, "work_of_separation_J_per_m2": 1.79, "shortest_distance_across_A": 1.87, "interface_dipole_eV": 2.03, "alignment": "straddling (type I), with the lower conduction edge in Co₃O₄ and the higher valence edge in Co₃O₄"}, "standard_errors": {}, "definitions": {"valence_offset_eV": "The film's valence edge less the substrate's.", "conduction_offset_eV": "The film's conduction edge less the substrate's.", "work_of_separation_J_per_m2": "The energy to part the interface into two relaxed slabs, with the film still strained.", "shortest_distance_across_A": "The shortest distance between an atom of the substrate and one of the film.", "interface_dipole_eV": "How far joining raises the film's levels against the substrate's, from where a common vacuum level puts them."}, "search": ["the learned potential PET-MAD, with D3's dispersion, relaxed 32 placings, and has a work of separation of 1.86 J/m² for this one", "Co₃O₄ ends, before relaxing and in one cell of its face, in CoO₂, Co at 1.1 Å, Co₂O₄ at 2.1 Å (the cut goes through a plane of Co₂O₄, and leaves it partly filled, with CoO₂)", "ScF₃(100) is made neutral by a partly filled outer plane, and ends, before relaxing and in 2 cells of its face, in F, Sc₂F₄ at 2.0 Å", "the potential has no spin, and was given Ni in place of Co", "in the search, magnetic Co₃O₄ kept its bulk's structure throughout"], "other_endings": [], "bonding": "shortest distance across 1.87 Å (F–Co, the film's atom first); contacts within 1.17 times their covalent radii and 0.7 Å of both atoms' shortest: F–Co 6.2 per nm² at 1.87–1.99 Å, Sc–O 6.2 per nm² at 2.08–2.17 Å", "magnetism": ["bulk Co₃O₄ is antiferromagnetic, with 2.5 µB on Co, which came lowest from 2 collinear starts in VASP's r²SCAN before it was relaxed, by 16 meV for each magnetic atom; longer and non-collinear orders weren't tried, and the real crystal's may differ", "in our DFT code's spheres, which differ from VASP's, its magnetic atoms nearest the interface have 2.3 µB on Co, against 2.3 µB on Co at the bare face; inside the slab they have 2.3 µB on Co", "Co₃O₄'s cells are counted as magnetic ones, and its slab's moments needn't cancel", "with spins started as in the bulk, the joined cell has −1.0 µB, and its parts −3.0"], "moments_of_the_structures_atoms_bohr_magnetons": [-0.51, 0.7, 0.01, -2.51, 0.11, -0.02, -0.04, -0.02, -0.09, -0.07, 2.3, -0.06, -0.06, -0.0, -0.0, 0.04, 0.04, -2.34, 0.05, 0.05, -0.0, -0.0, -0.05, -0.05, 2.32, -0.05, -0.05, -0.0, -0.0, 0.05, 0.05, -2.33, 0.05, 0.05, -0.0, -0.0, -0.05, -0.05, 2.33, -0.05, -0.05, -0.0, -0.0, 0.05, 0.05, -2.33, 0.05, 0.05, 0.0, -0.0, -0.05, -0.05, 2.33, -0.05, -0.05, -0.0, -0.0, 0.05, 0.05, -2.33, 0.05, 0.05, -0.01, 0.0, -0.07, -0.05, 2.32, -0.04, -0.04, 0.03, -0.07, 0.05, 0.16, -2.33, 0.12, 1.5, 0.01, 0.0, 0.0, -0.0, 0.0, 0.0, -0.0, 0.0, 0.0, 0.0, -0.0, -0.0, 0.0, -0.0, -0.0, 0.0, -0.0, 0.0, -0.0, -0.0, 0.0, 0.0, -0.0, 0.0, 0.0, 0.0, 0.0, -0.0, 0.0, 0.0, -0.0, 0.0, 0.0, -0.0, -0.0, 0.01, -0.0, -0.0, -0.0, 0.0, -0.05], "structure": {"cell_A": [[5.674, 0.0, 0.0], [0.0, 5.674, 0.0], [0.0, 0.0, 56.0]], "symbols": "O Co O Co O O Co Co O O Co O O Co Co O O Co O O Co Co O O Co O O Co Co O O Co O O Co Co O O Co O O Co Co O O Co O O Co Co O O Co O O Co Co O O Co O O Co Co O O Co O O Co Co O O Co O Co O F Sc F F Sc F F F F Sc F F Sc F F F F Sc F F Sc F F F F Sc F F Sc F F F F Sc F F Sc F F F", "substrate_atoms": 77, "positions_from_the_learned_potential_A": [[4.11, 5.67, 6.86], [2.84, 1.42, 6.96], [1.56, 2.84, 7.07], [-0.0, 5.67, 7.97], [2.84, 4.11, 8.87], [2.84, 1.56, 8.87], [1.42, 2.84, 8.97], [4.26, 2.84, 8.97], [-0.0, 1.56, 9.07], [-0.0, 4.11, 9.07], [2.84, 5.67, 9.97], [4.4, 2.84, 10.87], [1.27, 2.84, 10.87], [0.0, 4.26, 10.97], [5.67, 1.42, 10.97], [1.27, 5.67, 11.08], [4.4, 5.67, 11.08], [2.84, 2.84, 11.98], [0.0, 1.27, 12.88], [0.0, 4.4, 12.88], [4.26, 5.67, 12.98], [1.42, -0.0, 12.98], [2.84, 4.4, 13.08], [2.84, 1.27, 13.08], [0.0, 2.84, 13.98], [1.56, -0.0, 14.88], [4.11, -0.0, 14.88], [2.84, 1.42, 14.99], [2.84, 4.26, 14.99], [4.11, 2.84, 15.09], [1.56, 2.84, 15.09], [5.67, -0.0, 15.99], [2.84, 4.11, 16.89], [2.84, 1.56, 16.89], [1.42, 2.84, 16.99], [4.26, 2.84, 16.99], [0.0, 1.56, 17.1], [0.0, 4.11, 17.1], [2.84, -0.0, 18.0], [4.4, 2.84, 18.89], [1.27, 2.84, 18.89], [-0.0, 4.26, 19.0], [-0.0, 1.42, 19.0], [1.27, -0.0, 19.1], [4.4, -0.0, 19.1], [2.84, 2.84, 20.0], [0.0, 1.27, 20.9], [0.0, 4.4, 20.9], [4.26, 5.67, 21.0], [1.42, -0.0, 21.0], [2.84, 4.4, 21.11], [2.84, 1.27, 21.11], [0.0, 2.84, 22.01], [1.56, -0.0, 22.91], [4.11, 5.67, 22.91], [2.84, 1.42, 23.01], [2.84, 4.26, 23.01], [4.11, 2.84, 23.11], [1.56, 2.84, 23.11], [0.0, 0.0, 24.01], [2.84, 4.11, 24.91], [2.84, 1.56, 24.91], [1.42, 2.84, 25.02], [4.26, 2.84, 25.02], [0.0, 1.56, 25.12], [0.0, 4.11, 25.12], [2.84, 5.67, 26.02], [4.4, 2.84, 26.92], [1.27, 2.84, 26.92], [0.0, 4.26, 27.02], [-0.0, 1.42, 27.02], [1.27, 5.67, 27.13], [4.4, 5.67, 27.13], [2.84, 2.84, 28.02], [0.0, 4.4, 28.92], [1.42, 5.67, 29.03], [2.84, 1.27, 29.13], [5.43, 4.45, 49.14], [5.41, 4.43, 47.31], [1.17, 0.22, 47.2], [3.94, 0.19, 47.23], [2.57, 1.59, 46.99], [3.96, 2.97, 47.23], [1.19, 2.99, 47.22], [5.4, 4.43, 45.11], [2.57, 1.6, 45.07], [5.41, 4.43, 43.08], [1.15, 0.18, 43.08], [3.99, 0.18, 43.08], [2.57, 1.6, 43.08], [3.99, 3.02, 43.08], [1.15, 3.02, 43.08], [5.41, 4.43, 41.06], [2.57, 1.6, 41.06], [5.41, 4.43, 39.04], [1.15, 0.18, 39.04], [3.99, 0.18, 39.04], [2.57, 1.6, 39.04], [3.99, 3.02, 39.04], [1.15, 3.02, 39.04], [5.41, 4.43, 37.02], [2.57, 1.6, 37.02], [5.41, 4.43, 34.99], [1.15, 0.18, 34.99], [3.99, 0.18, 34.99], [2.57, 1.6, 34.99], [3.99, 3.02, 34.99], [1.15, 3.02, 34.99], [5.62, 4.6, 32.98], [2.3, 1.43, 33.02], [5.22, 4.27, 31.0], [1.28, 0.04, 30.84], [4.07, 0.21, 31.17], [2.75, 1.79, 31.12], [4.2, 2.83, 31.97], [1.07, 2.89, 30.98], [3.45, 3.53, 29.77]], "relaxed_positions_A": [[4.11, 5.67, 6.86], [2.84, 1.42, 6.96], [1.56, 2.84, 7.07], [0.0, 5.67, 7.97], [2.84, 4.11, 8.87], [2.84, 1.56, 8.87], [1.42, 2.84, 8.97], [4.26, 2.84, 8.97], [0.0, 1.56, 9.07], [0.0, 4.11, 9.07], [2.84, 5.67, 9.97], [4.4, 2.84, 10.87], [1.27, 2.84, 10.87], [0.0, 4.26, 10.97], [5.67, 1.42, 10.97], [1.27, 5.67, 11.08], [4.4, 5.67, 11.08], [2.84, 2.84, 11.98], [0.0, 1.27, 12.88], [0.0, 4.4, 12.88], [4.26, 5.67, 12.98], [1.42, 0.0, 12.98], [2.84, 4.4, 13.08], [2.84, 1.27, 13.08], [0.0, 2.84, 13.98], [1.56, 0.0, 14.88], [4.11, 0.0, 14.88], [2.84, 1.42, 14.99], [2.84, 4.26, 14.99], [4.11, 2.84, 15.09], [1.56, 2.84, 15.09], [5.67, 0.0, 15.99], [2.84, 4.11, 16.89], [2.84, 1.56, 16.89], [1.42, 2.84, 16.99], [4.26, 2.84, 16.99], [0.0, 1.56, 17.1], [0.0, 4.11, 17.1], [2.84, 0.0, 18.0], [4.4, 2.84, 18.89], [1.27, 2.84, 18.89], [0.0, 4.26, 19.0], [0.0, 1.42, 19.0], [1.27, 0.0, 19.1], [4.4, 0.0, 19.1], [2.84, 2.84, 20.0], [0.0, 1.27, 20.9], [0.0, 4.4, 20.9], [4.26, 5.67, 21.0], [1.42, 0.0, 21.0], [2.84, 4.4, 21.11], [2.84, 1.27, 21.11], [0.0, 2.84, 22.01], [1.56, 0.0, 22.91], [4.11, 5.67, 22.91], [2.84, 1.42, 23.01], [2.84, 4.26, 23.01], [4.11, 2.84, 23.11], [1.56, 2.84, 23.11], [-0.0, -0.02, 24.01], [2.84, 4.1, 24.91], [2.84, 1.56, 24.91], [1.43, 2.84, 25.02], [4.26, 2.83, 25.01], [0.01, 1.58, 25.08], [0.0, 4.1, 25.13], [2.89, 5.67, 26.04], [4.41, 2.81, 26.91], [1.28, 2.83, 26.92], [-0.02, 4.24, 27.04], [-0.01, 1.37, 26.97], [1.28, 5.66, 27.1], [4.47, 5.68, 27.03], [2.86, 2.71, 28.03], [0.14, 4.33, 28.91], [1.34, 5.61, 28.94], [2.49, 1.23, 29.08], [5.39, 4.39, 49.11], [5.37, 4.37, 47.28], [1.13, 0.16, 47.16], [3.9, 0.13, 47.19], [2.53, 1.53, 46.96], [3.92, 2.91, 47.19], [1.15, 2.92, 47.19], [5.36, 4.37, 45.07], [2.54, 1.54, 45.04], [5.37, 4.37, 43.05], [1.11, 0.12, 43.05], [3.95, 0.12, 43.05], [2.53, 1.53, 43.05], [3.95, 2.95, 43.05], [1.11, 2.95, 43.05], [5.37, 4.37, 41.03], [2.53, 1.53, 41.03], [5.37, 4.37, 39.01], [1.11, 0.12, 39.01], [3.95, 0.12, 39.01], [2.53, 1.53, 39.01], [3.95, 2.95, 39.01], [1.11, 2.95, 39.01], [5.37, 4.37, 36.98], [2.53, 1.53, 36.98], [5.37, 4.37, 34.96], [1.11, 0.12, 34.96], [3.95, 0.12, 34.96], [2.53, 1.53, 34.96], [3.95, 2.95, 34.96], [1.11, 2.95, 34.96], [5.56, 4.57, 32.94], [2.28, 1.3, 32.98], [5.21, 4.17, 30.98], [1.25, -0.08, 30.8], [4.08, 0.16, 31.02], [2.72, 1.69, 31.09], [4.17, 2.73, 31.95], [1.05, 2.8, 31.01], [3.48, 3.45, 29.77]], "largest_force_eV_per_A": 0.061}, "notes_on_the_results": {"warnings": ["Alone, the slab of Co₃O₄ has states deep in its gap, as a face that isn't fully reconstructed does. Its bare levels, the dipole and the work may therefore be far from a real surface's, and so may the line-up where the crystals hardly bond.", "ScF₃'s bare levels, and so the dipole, are those of its partly filled plane, and may be far from a real surface's. So may the line-up, where the crystals hardly bond.", "The joined cell has rearranged, moving an atom of F in ScF₃ by 2.3 Å, and another search could end elsewhere.", "Alone, the slab of ScF₃ has rearranged, moving an atom of F by 2.8 Å. Its bare levels are that slab's, and the work is measured against it."]}, "run_times": ["structure search with the learned potential PET-MAD and D3 (117 atoms): 245 s on 16 vCPUs (AMD EPYC).", "r²SCAN+rVV10 potentials and edges of a bulk crystal in our DFT code, 2 runs (4 to 14 atoms): 6 to 15 s each on 16 vCPUs (AMD EPYC).", "HSE06 band edges of a bulk crystal in our DFT code, 2 runs (4 to 14 atoms): 5 to 31 s each on 16 vCPUs (AMD EPYC).", "r²SCAN+rVV10 relaxation of a slab in our DFT code, 4 runs (40 to 117 atoms): 33 to 4,300 s each on 16 vCPUs (AMD EPYC, Intel Xeon).", "r²SCAN+rVV10 single point of a slab in our DFT code, 3 runs (40 to 117 atoms): 25 to 721 s each on 16 vCPUs (AMD EPYC, Intel Xeon)."]}